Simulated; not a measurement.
{"material": "amorphous Si₄₈La₃₂Mg₂₀ oxide", "family": "silicate, aluminate and oxynitride glasses", "design": {"Al": 0, "Mg": 20, "Sr": 0, "La": 32, "Y": 0, "Sc": 0, "Ta": 0, "Ti": 0, "nitrogen": 0}, "nominal_atomic_percent": {"Si": 18.18, "La": 12.12, "Mg": 7.58, "O": 62.12}, "method": "One small cell of this glass, which a learned potential quenched from the melt. r²SCAN in the DFT code relaxed the atoms without spin, in a cell whose volume the potential had set, and HSE06 was run on the result. A gap lies between a cell's highest filled and lowest empty levels at Γ, so tail and defect states count. The formation energy is from the elements' crystals and O₂ and N₂ molecules, with no correction. The quench is many orders of magnitude faster than any real melt's, and the glass has no hydrogen or pores, so a deposited film may be denser or lighter. This composition may crystallise or unmix when it is really melted.", "check_against_measurements": "None of these values has been checked against measurements.", "atoms_in_the_cell": {"La": 10, "Mg": 6, "O": 49, "Si": 14}, "shows_crystalline_order": false, "formation_energy_ev_per_atom": -3.222, "r2scan_gap_ev": 4.567, "hse06_gap_ev": 5.74, "relaxation": {"converged": true, "steps": 8, "energy_change_ev": -0.086, "largest_force_left_ev_per_angstrom": 0.017}, "structure_from_the_learned_potential": {"cubic_cell_side_angstrom": 10.352, "positions_angstrom": {"La": [[8.855, 7.853, 7.635], [0.332, 0.895, 5.938], [0.432, 8.815, 2.056], [6.275, 8.661, 4.389], [1.61, 5.324, 2.697], [7.344, 7.986, 0.604], [4.09, 0.674, 1.321], [0.312, 5.411, 9.655], [5.797, 4.734, 2.864], [6.405, 2.21, 6.067]], "Mg": [[7.241, 4.85, 9.415], [3.56, 7.412, 5.383], [6.538, 5.712, 6.33], [3.327, 1.099, 8.398], [4.992, 8.48, 7.804], [8.897, 2.253, 8.573]], "O": [[2.551, 1.474, 2.879], [5.877, 4.728, 7.918], [3.634, 3.883, 3.183], [5.506, 7.373, 6.159], [4.223, 1.717, 4.796], [9.992, 0.359, 3.791], [2.797, 8.856, 1.932], [8.49, 6.378, 9.628], [0.832, 6.653, 1.083], [3.763, 9.366, 4.584], [9.742, 0.511, 8.221], [5.354, 8.747, 1.846], [0.39, 2.979, 9.102], [6.311, 4.28, 5.016], [0.599, 4.625, 6.687], [9.024, 2.85, 6.466], [8.292, 1.685, 2.183], [0.489, 9.001, 6.57], [10.204, 7.085, 3.516], [2.682, 1.836, 10.137], [3.801, 4.871, 9.475], [3.26, 4.71, 6.954], [5.852, 2.506, 1.605], [4.424, 2.603, 7.845], [7.599, 6.473, 3.001], [0.403, 0.91, 0.369], [1.594, 9.64, 8.919], [6.949, 0.567, 0.23], [3.742, 6.478, 1.198], [7.401, 0.552, 4.479], [7.104, 1.412, 8.128], [2.617, 0.644, 6.539], [7.905, 3.082, 10.217], [1.065, 3.603, 1.139], [8.202, 7.394, 5.344], [8.198, 9.342, 2.502], [2.22, 5.918, 4.974], [3.06, 8.183, 7.189], [9.256, 4.981, 4.664], [5.258, 10.318, 6.428], [4.825, 0.071, 9.203], [9.621, 9.01, 10.166], [6.039, 5.483, 0.528], [8.436, 5.349, 7.168], [4.379, 7.025, 3.529], [0.783, 7.179, 8.272], [1.968, 3.216, 5.011], [7.009, 9.109, 8.625], [5.072, 7.363, 9.426]], "Si": [[4.346, 4.175, 8.064], [4.646, 6.065, 10.23], [8.819, 6.512, 4.097], [9.374, 4.431, 6.218], [7.269, 2.039, 0.956], [2.043, 4.643, 5.918], [1.572, 8.474, 7.684], [6.447, 0.248, 9.018], [8.46, 0.434, 3.236], [1.167, 2.385, 0.071], [4.029, 7.829, 2.151], [0.121, 10.196, 9.489], [3.887, 0.244, 5.598], [3.083, 2.561, 3.911]]}}, "structure_relaxed_by_dft": {"cubic_cell_side_angstrom": 10.352, "positions_angstrom": {"La": [[8.885, 7.867, 7.623], [0.36, 0.908, 5.916], [0.42, 8.8, 2.055], [6.279, 8.65, 4.389], [1.553, 5.275, 2.699], [7.329, 8.005, 0.583], [4.081, 0.684, 1.34], [0.337, 5.409, 9.629], [5.769, 4.751, 2.864], [6.403, 2.21, 6.053]], "Mg": [[7.232, 4.85, 9.398], [3.56, 7.393, 5.399], [6.528, 5.694, 6.328], [3.342, 1.103, 8.402], [4.998, 8.492, 7.806], [8.896, 2.233, 8.559]], "O": [[2.526, 1.48, 2.924], [5.859, 4.738, 7.921], [3.629, 3.879, 3.203], [5.512, 7.364, 6.169], [4.245, 1.713, 4.804], [10.005, 0.366, 3.781], [2.786, 8.838, 1.962], [8.485, 6.405, 9.606], [0.879, 6.615, 1.08], [3.755, 9.362, 4.601], [9.69, 0.46, 8.213], [5.353, 8.732, 1.878], [0.399, 2.949, 9.059], [6.321, 4.274, 4.999], [0.593, 4.615, 6.702], [9.02, 2.833, 6.454], [8.304, 1.691, 2.173], [0.521, 9.011, 6.532], [10.187, 7.07, 3.487], [2.674, 1.832, 10.142], [3.794, 4.901, 9.482], [3.259, 4.77, 6.974], [5.858, 2.488, 1.596], [4.385, 2.628, 7.855], [7.575, 6.477, 3.036], [0.372, 0.908, 0.352], [1.588, 9.659, 8.898], [6.983, 0.56, 0.219], [3.764, 6.481, 1.208], [7.415, 0.556, 4.466], [7.086, 1.438, 8.13], [2.629, 0.654, 6.549], [7.916, 3.088, 10.206], [1.036, 3.607, 1.092], [8.226, 7.38, 5.364], [8.222, 9.344, 2.491], [2.183, 5.918, 4.973], [3.08, 8.201, 7.193], [9.253, 4.98, 4.681], [5.26, 10.314, 6.442], [4.833, 0.082, 9.214], [9.646, 8.971, 10.167], [6.059, 5.516, 0.507], [8.433, 5.303, 7.203], [4.372, 7.019, 3.552], [0.784, 7.199, 8.241], [1.987, 3.205, 5.054], [7.004, 9.123, 8.609], [5.075, 7.389, 9.427]], "Si": [[4.332, 4.195, 8.078], [4.658, 6.09, 10.229], [8.815, 6.507, 4.106], [9.371, 4.415, 6.228], [7.279, 2.04, 0.945], [2.037, 4.654, 5.935], [1.589, 8.492, 7.666], [6.447, 0.262, 9.016], [8.474, 0.437, 3.226], [1.152, 2.375, 0.043], [4.023, 7.822, 2.176], [0.111, 10.182, 9.481], [3.894, 0.238, 5.611], [3.094, 2.56, 3.945]]}}, "run_times": ["a learned potential's quench at 7 K/ps in LAMMPS, 4 melts to a run, 4 runs (396 to 399 atoms): 3,672 to 4,073 s each on 4 vCPUs (AMD EPYC).", "a learned potential's quench of 6 small cells in LAMMPS (82 atoms): 257 s on 4 vCPUs (AMD EPYC).", "r²SCAN relaxation, 6 runs (79 to 82 atoms): 33 to 76 s each on 16 vCPUs (AMD EPYC, Intel Xeon).", "r²SCAN single point, 6 runs (79 to 82 atoms): 9 to 20 s each on 16 vCPUs (AMD EPYC, Intel Xeon).", "HSE06 single point, 6 runs (79 to 82 atoms): 14 to 29 s each on 16 vCPUs (AMD EPYC, Intel Xeon)."]}